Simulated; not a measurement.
{"series": "Wet etching by HF₂⁻, with 1 further water molecule: Si(SiH₃)–SiH₃, with H or F on the centre", "what_changes": "the number of F groups on the centre", "about": "These values are gathered from the members' own records, and the series may have further members that aren't given here. A pair of members is compared in the methods that have both. The methods disagree on it if two put it in opposite orders, each by more than any stated margin, and it's otherwise too close to tell if one is within that margin. Signs are counted likewise. A percentage is null where the mean size is within the margin. Agreement between methods doesn't show that they're right.", "quantities": [{"quantity": "the free-energy barrier at 25 °C, in kJ/mol, as the largest rise from the separate reactants, their complex or an intermediate", "methods_and_checks": ["Each cluster is a free molecule, whose name gives the bond that breaks after a dash, or as atoms 1 and 2 of its SMILES, and one step's rate isn't a film's etch rate. The functionals' values are def2-TZVPD single points by PySCF 2.15.1, in SMD water unless another continuum is named, on B3LYP-D4's structures, which a learned potential proposed, and with B3LYP-D4's vibrations. Any CCSD(T) is Psi4 1.11's DLPNO, with MP2's correction to the basis limit and ωB97M-V's solvation. The separate reactants are the cluster alone, and the etchant with its waters, each at 1 mol/L but for water, which is pure. Every method's barrier is along the path whose top is the lowest found by ωB97M-V, though it may start from a minimum beside that path, and every method's highest free energy is on that same path, which needn't be the lowest by the other methods. These calculations missed their check against measurements. ωB97M-V's barriers are 13 kJ/mol (17%) off on average for molecules in water, and order 49 of 53 clearly different pairs rightly, but its differences are about as far off as the measured ones are large. Against films' etch rates it's 27 kJ/mol (30%) off for Si, Ge and their compounds, and 44 (54%) too low for metals' oxides. It orders only 24 of 35 clear pairs of films rightly, and wrongly makes nitride faster than silica in dilute HF, and Ge slower than Si in H₂O₂.", "The continuum alone hydrates a small ion too weakly, so with few waters the separate reactants lie too high, by tens of kJ/mol where there are none, and the levels above them are too low. The barrier can still be much higher, with so little water to carry a proton or hydrate the group that leaves."], "members": [{"member": "SiH₂(SiH₃)–SiH₃", "note": "Associative.", "ωB97M-V": 109.0, "PBE0-D3(BJ)": 115.1, "r²SCAN-D4": 101.7, "LC-ωPBE-D3(BJ)": 125.0, "CCSD(T)": 122.7, "ωB97M-V in C-PCM": 105.7}, {"member": "Si(SiH₃)F₂–SiH₃", "note": "Associative.", "ωB97M-V": 54.0, "PBE0-D3(BJ)": 64.2, "r²SCAN-D4": 54.1, "LC-ωPBE-D3(BJ)": 77.7, "CCSD(T)": 58.4, "ωB97M-V in C-PCM": 54.2}], "agreement": {"margin": 4.0, "all methods": {"on_each_member's_sign": {"agree": 2, "disagree": 0}, "on_each_pair's_order": {"agree": 1, "disagree": 0}}, "PBE0-D3(BJ) against ωB97M-V": {"on_each_member's_sign": {"agree": 2, "disagree": 0}, "on_each_pair's_order": {"agree": 1, "disagree": 0}, "mean_difference": 8.15, "mean_absolute_difference_as_percent_of_the_mean_size": 10.0, "mean_absolute_difference_in_changes_between_members_as_percent_of_their_mean_size": 7.5}, "r²SCAN-D4 against ωB97M-V": {"on_each_member's_sign": {"agree": 2, "disagree": 0}, "on_each_pair's_order": {"agree": 1, "disagree": 0}, "mean_difference": -3.6, "mean_absolute_difference_as_percent_of_the_mean_size": 4.5, "mean_absolute_difference_in_changes_between_members_as_percent_of_their_mean_size": 13.5}, "LC-ωPBE-D3(BJ) against ωB97M-V": {"on_each_member's_sign": {"agree": 2, "disagree": 0}, "on_each_pair's_order": {"agree": 1, "disagree": 0}, "mean_difference": 19.9, "mean_absolute_difference_as_percent_of_the_mean_size": 24.4, "mean_absolute_difference_in_changes_between_members_as_percent_of_their_mean_size": 14.0}, "CCSD(T) against ωB97M-V": {"on_each_member's_sign": {"agree": 2, "disagree": 0}, "on_each_pair's_order": {"agree": 1, "disagree": 0}, "mean_difference": 9.05, "mean_absolute_difference_as_percent_of_the_mean_size": 11.1, "mean_absolute_difference_in_changes_between_members_as_percent_of_their_mean_size": 16.9}, "ωB97M-V in C-PCM against ωB97M-V": {"on_each_member's_sign": {"agree": 2, "disagree": 0}, "on_each_pair's_order": {"agree": 1, "disagree": 0}, "mean_difference": -1.55, "mean_absolute_difference_as_percent_of_the_mean_size": 2.1, "mean_absolute_difference_in_changes_between_members_as_percent_of_their_mean_size": 6.4}}}, {"quantity": "the path's highest free energy above the separate reactants at 25 °C, in kJ/mol", "methods_and_checks": ["Each cluster is a free molecule, whose name gives the bond that breaks after a dash, or as atoms 1 and 2 of its SMILES, and one step's rate isn't a film's etch rate. The functionals' values are def2-TZVPD single points by PySCF 2.15.1, in SMD water unless another continuum is named, on B3LYP-D4's structures, which a learned potential proposed, and with B3LYP-D4's vibrations. Any CCSD(T) is Psi4 1.11's DLPNO, with MP2's correction to the basis limit and ωB97M-V's solvation. The separate reactants are the cluster alone, and the etchant with its waters, each at 1 mol/L but for water, which is pure. Every method's barrier is along the path whose top is the lowest found by ωB97M-V, though it may start from a minimum beside that path, and every method's highest free energy is on that same path, which needn't be the lowest by the other methods. These calculations missed their check against measurements. ωB97M-V's barriers are 13 kJ/mol (17%) off on average for molecules in water, and order 49 of 53 clearly different pairs rightly, but its differences are about as far off as the measured ones are large. Against films' etch rates it's 27 kJ/mol (30%) off for Si, Ge and their compounds, and 44 (54%) too low for metals' oxides. It orders only 24 of 35 clear pairs of films rightly, and wrongly makes nitride faster than silica in dilute HF, and Ge slower than Si in H₂O₂.", "The continuum alone hydrates a small ion too weakly, so with few waters the separate reactants lie too high, by tens of kJ/mol where there are none, and the levels above them are too low. The barrier can still be much higher, with so little water to carry a proton or hydrate the group that leaves."], "members": [{"member": "SiH₂(SiH₃)–SiH₃", "ωB97M-V": 109.0, "PBE0-D3(BJ)": 115.1, "r²SCAN-D4": 101.7, "LC-ωPBE-D3(BJ)": 125.0, "CCSD(T)": 122.7, "ωB97M-V in C-PCM": 105.7}, {"member": "Si(SiH₃)F₂–SiH₃", "ωB97M-V": 49.5, "PBE0-D3(BJ)": 64.2, "r²SCAN-D4": 50.9, "LC-ωPBE-D3(BJ)": 77.7, "CCSD(T)": 58.4, "ωB97M-V in C-PCM": 49.6}], "agreement": {"margin": 4.0, "all methods": {"on_each_member's_sign": {"agree": 2, "disagree": 0}, "on_each_pair's_order": {"agree": 1, "disagree": 0}}, "PBE0-D3(BJ) against ωB97M-V": {"on_each_member's_sign": {"agree": 2, "disagree": 0}, "on_each_pair's_order": {"agree": 1, "disagree": 0}, "mean_difference": 10.4, "mean_absolute_difference_as_percent_of_the_mean_size": 13.1, "mean_absolute_difference_in_changes_between_members_as_percent_of_their_mean_size": 14.5}, "r²SCAN-D4 against ωB97M-V": {"on_each_member's_sign": {"agree": 2, "disagree": 0}, "on_each_pair's_order": {"agree": 1, "disagree": 0}, "mean_difference": -2.95, "mean_absolute_difference_as_percent_of_the_mean_size": 5.5, "mean_absolute_difference_in_changes_between_members_as_percent_of_their_mean_size": 14.6}, "LC-ωPBE-D3(BJ) against ωB97M-V": {"on_each_member's_sign": {"agree": 2, "disagree": 0}, "on_each_pair's_order": {"agree": 1, "disagree": 0}, "mean_difference": 22.1, "mean_absolute_difference_as_percent_of_the_mean_size": 27.9, "mean_absolute_difference_in_changes_between_members_as_percent_of_their_mean_size": 20.5}, "CCSD(T) against ωB97M-V": {"on_each_member's_sign": {"agree": 2, "disagree": 0}, "on_each_pair's_order": {"agree": 1, "disagree": 0}, "mean_difference": 11.3, "mean_absolute_difference_as_percent_of_the_mean_size": 14.3, "mean_absolute_difference_in_changes_between_members_as_percent_of_their_mean_size": 8.1}, "ωB97M-V in C-PCM against ωB97M-V": {"on_each_member's_sign": {"agree": 2, "disagree": 0}, "on_each_pair's_order": {"agree": 1, "disagree": 0}, "mean_difference": -1.6, "mean_absolute_difference_as_percent_of_the_mean_size": 2.1, "mean_absolute_difference_in_changes_between_members_as_percent_of_their_mean_size": 5.7}}}]}